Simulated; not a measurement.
{"reaction": "MoO2I2 + SiCl4 → MoO2ClI + SiCl3I", "what": "Exchange of ligands in the gas: I on Mo changes places with Cl on the Si of SiCl4.", "about": "One reaction of two uncharged molecules in the gas. The first is a precursor for atomic layer or chemical vapour deposition, a fragment of one or the product of its earlier exchanges, and the other a co-reactant, etchant, by-product or radical that it may meet. Such reactions run where doses overlap, and are only analogues of those on a surface. The reaction was listed by rule, so the same pair may react faster in another way, and its molecules may never have been made. Each is taken as a monomer, though some, such as BH3 and many of Al's, dimerise. Formulas show which atoms are joined, and no multiple bonds.", "method": {"program": "PySCF 2.15.1, in Gaussian basis sets with density fitting. Elements beyond Kr have scalar-relativistic core potentials, and lighter ones no relativity.", "search": "The learned potential OrbMol-v2 searched each molecule's shapes, conformers and spins. It sought the path from random guesses with the bonds half made, and by drawing the free molecules together, and followed each saddle down on both sides. Isomers of one complex are taken to interconvert freely.", "structures": "The lowest few forms of each molecule and the lowest path's saddles were relaxed in ωB97X-D3(BJ), in def2-TZVP with def2-SVP on C and H. So were that path's intermediates, and the reactants' complex and the deepest one where the potential binds them by over 34 kJ/mol, in one whole spin. That functional also gave the harmonic vibrations (by finite differences), the dipoles, the Mayer bond orders and the Hirshfeld charges, whose free atoms are spherical, spin-restricted Hartree–Fock ones.", "energies": "Single points on those structures in def2-TZVPD, with no counterpoise correction. ωB97M-V is the main method, and each molecule has the spin that is lowest in it. Open shells are unrestricted, and so is a singlet saddle, pair's complex or molecule with a partly filled d shell, where ωB97X-D3(BJ) finds that lower. Those states were tested for stability only in that functional, from which the others start. The d⁰ molecules of Cr, Ru and Os were tested too, unless a doubt says otherwise, but are taken as open shells only where all four functionals prefer that by 8 kJ/mol or more, since exact exchange favours it. Other singlet molecules are restricted and untested. r²SCAN has no exact exchange, and usually puts barriers too low. Spin–orbit coupling is left out, but for the levels of free O, OH and halogen atoms, which are from separate first-order PBE0 runs in our DFT code.", "CCSD(T)": "On restricted Hartree–Fock orbitals with a frozen core, in def2-TZVPP, plus MP2's change on going to def2-QZVPP. It isn't extrapolated to a complete basis. Transition metals' outer s and p shells, and the d shells of Ga to Br and In to I, are correlated in these valence bases with no counterpoise correction, which overbinds their saddles and complexes (by up to 26 kJ/mol, or 39%, in a few tests in MP2).", "thermal_terms": "Ideal gases at 1 bar, of rigid rotors with unscaled harmonic vibrations, each in one conformer. The entropy of modes under about 100 cm⁻¹ is damped by Grimme's formula. All the methods share these terms.", "rates": "Transition-state theory from the free reactants over each saddle, with Eckart's tunnelling. That is in series with their meeting, as hard spheres 5 Å across, and with the products' parting, by detailed balance with such a meeting (or for a single product, with its falling apart at kT/h). They're forward rates, in the limit of high pressure, with any complex in a steady state. An error of 10 kJ/mol changes one eightfold at 300 °C. The shared entropies' error can be tenfold too, and isn't in the spread."}, "known_errors": ["Against measurements on small molecules, ωB97M-V missed three of our five marks. Its reaction enthalpies are off by 7 kJ/mol on average (8%) in 27 cases with no transition metal, which passed, and by 20 (24%) in 14 with one, which missed. Its 16 rates of abstraction are off threefold on average, which passed. Its 12 other rates are off twentyfold, and their changes between like cases by 106%, which missed. The worst are its only two of transition metals: Ti(NMe2)4 with NH3 is ten million times too slow, for no known reason, and Fe(CO)4 with H2, which changes spin, 20,000 times too fast. Its 20 activation energies are off by 7 kJ/mol (42%), which missed. In that order CCSD(T), which lacks that Ti case, is off by 6%, 16%, elevenfold, eightfold and 21%. Four more cases have no calculated rate. Nearly all the rates are of silanes and germanes, and none is of Mo, W, Ru, Rh or Ir, nor of an exchange between centres, a silylation, an addition to an oxo or a transfer of O.", "In 47 random cases with a rate, most of them small, a separate search from other random starts gave one over ten times higher in 1 (2%), by 300,000 times, and over ten times lower in 2.", "DFT refines only the potential's lowest saddle for a stage, unless that fails. "], "molecules": {"MoO2I2": {"spin": "singlet", "reacting_bonds": ["Mo–I 2.57 Å, order 1.12"], "charges_e": ["Mo +0.75"], "dipole_D": 1.74, "symmetry_number": 2}, "SiCl4": {"spin": "singlet", "reacting_bonds": ["Si–Cl 2.02 Å, order 1.25"], "charges_e": ["Si +0.34"], "dipole_D": 0.01, "symmetry_number": 12}, "MoO2ClI": {"spin": "singlet", "reacting_bonds": ["Mo–Cl 2.24 Å, order 1.00"], "charges_e": ["Mo +0.82"], "dipole_D": 1.51, "symmetry_number": 1}, "SiCl3I": {"spin": "singlet", "reacting_bonds": ["Si–I 2.39 Å, order 1.24"], "charges_e": ["Si +0.29"], "dipole_D": 0.48, "symmetry_number": 3}}, "reaction_enthalpy_at_298_K_kJ_mol": {"ωB97M-V": 20.0, "PW6B95-D3(BJ)": 21.7, "PBE0-D3(BJ)": 19.4, "r²SCAN-D4": 20.4, "CCSD(T)": 26.1, "range": "6.7 kJ/mol, 31% of their mean size", "signs": "agree"}, "of_which_zero_point_kJ_mol": -0.5, "reaction_entropy_at_298_K_J_mol_K": 20.0, "ωB97M-V_reaction_free_energy_at_1_bar_kJ_mol": {"100 °C": 12.5, "200 °C": 10.5, "300 °C": 8.5, "400 °C": 6.5}, "paths": [{"whole_spin": "singlet", "tries": 192, "path": "The lowest found. A lower one may exist.", "stages": [{"saddle_between": "the reactants' complex and the products' complex, by descents in DFT", "imaginary_mode_cm-1": "56i", "enthalpy_over_the_free_reactants_at_298_K_kJ_mol": {"ωB97M-V": 128.8, "PW6B95-D3(BJ)": 119.3, "PBE0-D3(BJ)": 118.1, "r²SCAN-D4": 132.7, "CCSD(T)": 128.7, "range": "14.6 kJ/mol, 12% of their mean size", "signs": "agree"}, "of_which_zero_point_kJ_mol": 1.2, "entropy_at_298_K_J_mol_K": -174.5, "parting": ["Mo–I 2.73 Å, order 0.76", "Si–Cl 2.28 Å, order 0.72"], "forming": ["Mo–Cl 2.54 Å, order 0.54", "Si–I 2.66 Å, order 0.70"], "charge_on_the_first_reactants_atoms_e": 0.1, "structure_Å": "Mo 0.00 0.00 0.00; I 0.96 2.25 -0.93; I -2.15 -1.63 0.40; O 0.58 -1.06 -1.14; O 0.83 -0.28 1.40; Cl -4.68 1.95 1.64; Si -3.46 0.30 1.69; Cl -2.00 1.51 0.42; Cl -4.97 -1.10 1.87; Cl -2.40 0.29 3.42"}]}], "rates": {"°C": [100, 200, 300, 400], "log10_rate_constant_cm3_per_molecule_and_s": {"ωB97M-V": [-33.7, -29.7, -27.2, -25.3], "PW6B95-D3(BJ)": [-32.3, -28.7, -26.3, -24.6], "PBE0-D3(BJ)": [-32.2, -28.6, -26.2, -24.5], "r²SCAN-D4": [-34.2, -30.2, -27.5, -25.6], "CCSD(T)": [-33.6, -29.7, -27.2, -25.3], "range": [2.0, 1.6, 1.3, 1.1]}, "ωB97M-V_log10_chance_per_collision": [-24.0, -20.1, -17.6, -15.8], "ωB97M-V_limited_at_300_°C_by": "a saddle", "ωB97M-V_tunnelling_factor_at_the_highest_saddle": [1.0, 1.0, 1.0, 1.0]}, "run_times": ["search over shapes, conformers and spins, with the learned potential OrbMol-v2, 4 runs (5 atoms): 10 to 18 s each on 4 vCPUs (AMD EPYC, Intel Xeon).", "ωB97X-D3(BJ) relaxations and vibrations, and single points in four functionals, in PySCF, 4 runs (5 atoms): 105 to 438 s each on 8 vCPUs (AMD EPYC).", "search for a reaction's path, with the learned potential OrbMol-v2, 2 runs (10 atoms): 211 to 299 s each on 16 vCPUs (AMD EPYC).", "ωB97X-D3(BJ) saddle search and vibrations, and single points in four functionals, in PySCF (10 atoms): 5,864 s on 16 vCPUs (AMD EPYC).", "CCSD(T) in a triple-zeta basis, and MP2 in that and a quadruple-zeta one, in PySCF (10 atoms): 6,361 s on 32 vCPUs (AMD EPYC).", "CCSD(T) in a triple-zeta basis, and MP2 in that and a quadruple-zeta one, in PySCF, 4 runs (5 atoms): 164 to 1,362 s each on 8 vCPUs (AMD EPYC)."]}